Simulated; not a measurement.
{"material": "Pm-3m ScAl₃(110) on Fd-3m MgAl₂O₄(110)", "family": "metals on semiconductors and insulators", "design": {"substrate": "MgAl2O4", "film": "ScAl3", "fit": 1}, "method": "One abrupt interface between two stoichiometric slabs in vacuum, at 0 K, with the film strained to the substrate. Indices are on the axes of each space group's standard setting. Each crystal was relaxed beforehand in r²SCAN+rVV10 in VASP. The learned potential PET-MAD ranked its faces and endings, and with D3 chose the arrangement, and but for magnetic metals and some other magnets set the film's thinning and inner displacements and each slab's far face, which DFT holds as they are. r²SCAN+rVV10 in our DFT code (PAW, 480 eV, dipole correction) relaxed up to 6 Å on each side of the interface, and the same atoms of each slab alone, for up to three pairs of endings. The values are those of the pair with the highest work of separation less the cost of its two cuts, which is the potential's less what the bare slabs gain in DFT. Band edges are those of the unstrained bulk crystals in HSE06, plus any spin–orbit shift from r²SCAN in VASP, lined up by the atoms' potentials in each slab's middle, and followed to the interface along any field there.", "check_against_measurements": {"summary": "The barriers were compared with published measurements on 249 pairs, whatever face was measured and with a pair's two barriers related by its measured gap, and were 0.45 eV off for electrons and 0.53 for holes (root mean square), with the largest misses on wide gaps. Their differences between two substrates under one metal beat predicting none, though for electrons only narrowly without the gaps of over 5 eV, but those between two metals on one substrate didn't: they were 0.44 eV off against 0.38, though 70% of those measured at 0.2 eV or more had the right sign. The works were compared with those of 62 pairs, mostly from liquid drops on ceramics or glass and then raised by 28% (the median by which the solid metals' calculated surface energies exceed their liquids' measured surface tensions), and were 0.76 J/m² too high on average, most of all on nitrides, SiC and diamond, and their differences were worse than predicting none (1.04 against 0.54 J/m²). The dipole is unchecked. Where two metals' barriers were calculated to differ by 0.65 eV or more, the measured difference was typically a third of that, so a ranking of metals is the calculation's, and may not hold in real contacts. The 25 electron barriers that were calculated at 0.6 eV or less, with 1.5 eV or more for holes, were 0.5 eV too low on average. About a fifth of the library was added after this comparison: most of its magnets, ordered alloys and semimetals, every crystal of over 24 atoms, and those with Pr, Nd or a noble gas. Eleven electron barriers with those metals, seven of them Cr's, were then 0.77 eV off, or 0.43 without Cr on BN, which was 2.2 eV too low. Three more were stopped unfinished.", "properties": {"electron barrier": {"bar": "missed, with an error in a change of substrate of 0.63 eV, against a bar of 0.40 and 1.31 for predicting no change", "least_change_taken_as_resolved": "0.65 eV"}, "hole barrier": {"bar": "missed, with an error in a change of substrate of 0.80 eV, against a bar of 0.40 and 1.71 for predicting no change", "least_change_taken_as_resolved": "0.8 eV"}}, "failed": {"a barrier's change between two metals on one substrate": "an error of 0.44 eV, against a bar of 0.40 and 0.38 for predicting no change", "work of separation": "an error in a change of 1.04 J/m², against a bar of 0.45 and 0.54 for predicting no change"}}, "known_limit": "Against measurements of liquid metals on crystals with a gap, this method's works of separation did worse than predicting no change. They are those of ideal, clean faces, and can be many times the measured ones, above all on diamond, SiC and nitrides. Our DFT code often warns that a k-mesh, which is shifted off Γ, lacks the crystal's symmetry. For 107 bulk crystals with that warning, the HSE06 gaps were within 0.1 eV of VASP's. Its effect on the slabs is untested.", "warnings": ["Nothing tests how far the two crystals would react in time, or whether this interface could be grown. Other faces, endings or oxygen contents can give very different values."], "caution": "Some of these results are doubtful; see the notes after them.", "substrate": {"formula": "MgAl2O4", "space_group": "Fd-3m", "lattice_lengths_A": [8.062, 8.062, 8.062], "face": "(110)", "cells_in_the_ending": 1, "outer_planes_before_relaxing": "AlO, O at 0.3 Å, Mg₂Al₂O₄ at 1.6 Å, Al₂O₂ at 2.9 Å (the cut goes through a plane of Al₂O₂, and leaves it partly filled, with AlO)", "on_the_relaxed_bare_face": "each element's outermost atom lies at a depth of 0.0 Å for O, 0.3 Å for Al and 1.2 Å for Mg", "hse06_gap_eV": 7.27, "r2scan_rvv10_gap_without_spin_orbit_coupling_eV": 6.22, "spin_orbit_coupling_included": false, "bare_ionisation_energy_eV": 8.0, "bare_electron_affinity_eV": 0.73}, "film": {"formula": "ScAl3", "space_group": "Pm-3m", "lattice_lengths_A": [4.079, 4.079, 4.079], "face": "(110)", "cells_in_the_ending": 1, "outer_planes_before_relaxing": "ScAl, Al₂ at 1.4 Å, ScAl at 2.9 Å", "on_the_relaxed_bare_face": "each element's outermost atom lies at a depth of 0.0 Å for Sc and 0.0 Å for Al", "note": "The lattice lengths are the unstrained crystal's, and the bare levels the strained film's.", "bare_work_function_eV": 3.54}, "fit": "2 cells of ScAl₃(110) on 1 of MgAl₂O₄(110), with [1-10] along [1-10], in 46.0 Å² and 130 atoms; the film is strained by −1.2% and −1.2% in the plane and +0.9% along its normal", "values": {"electron_barrier_eV": 2.82, "hole_barrier_eV": 4.45, "work_of_separation_J_per_m2": 1.63, "shortest_distance_across_A": 2.02, "interface_dipole_eV": -0.02}, "standard_errors": {}, "definitions": {"electron_barrier_eV": "The substrate's conduction edge less the Fermi level.", "hole_barrier_eV": "The Fermi level less the substrate's valence edge.", "work_of_separation_J_per_m2": "The energy to part the interface into two relaxed slabs, with the film still strained.", "shortest_distance_across_A": "The shortest distance between an atom of the substrate and one of the film.", "interface_dipole_eV": "How far joining raises the film's levels against the substrate's, from where a common vacuum level puts them."}, "search": ["the learned potential PET-MAD, with D3's dispersion, relaxed 32 placings of 2 pairs of endings, and has a work of separation of 1.71 J/m² for this one", "MgAl₂O₄ ends, before relaxing and in one cell of its face, in AlO, O at 0.3 Å, Mg₂Al₂O₄ at 1.6 Å, Al₂O₂ at 2.9 Å (the cut goes through a plane of Al₂O₂, and leaves it partly filled, with AlO)", "ScAl₃ ends, before relaxing and in one cell of its face, in ScAl, Al₂ at 1.4 Å, ScAl at 2.9 Å"], "other_endings": ["in the same DFT with ScAl₃ ending in Al₂, ScAl at 1.4 Å, Al₂ at 2.9 Å, which ranks 0.21 J/m² behind: electron barrier 2.63 eV, hole barrier 4.64 eV, dipole +0.74 eV and work of separation 1.42 J/m², with a bare work function of 4.10 eV for ScAl₃ and Al–O nearest across (its joined cell's furthest atom, of O, moved 0.30 Å)"], "bonding": "shortest distance across 2.02 Å (Al–O, the film's atom first); contacts within 1.17 times their covalent radii and 0.7 Å of both atoms' shortest: Al–O 2.2 per nm² at 2.02 Å, Sc–O 4.4 per nm² at 2.05–2.06 Å", "structure": {"cell_A": [[5.7, 0.0, 0.0], [0.0, 8.062, 0.0], [0.0, 0.0, 44.8]], "symbols": "O Al O Mg Mg Al Al O O O O O O Al Al O O Mg Mg Al Al O O O O O O Al Al O O Mg Mg Al Al O O O O O O Al Al O O Mg Mg Al Al O O O O O O Al Al O O Mg Mg Al Al O O O O O O Al Al O O Mg Mg Al Al O O O O O O Al Al O O Mg Mg Al Al O O O O O Al O Al Al Sc Al Al Al Sc Al Al Al Sc Al Al Al Sc Al Al Al Sc Al Al Al Sc Al Al Al Sc Al Al Al Sc Al", "substrate_atoms": 98, "positions_from_the_learned_potential_A": [[3.7, 4.55, 6.61], [3.01, 3.0, 6.95], [2.93, 1.2, 6.82], [2.95, 5.98, 7.81], [5.48, 4.13, 7.86], [1.57, 0.89, 8.09], [4.17, 0.88, 8.23], [4.21, 2.74, 8.28], [4.38, 7.2, 8.13], [1.48, 2.97, 7.88], [1.4, 7.17, 8.02], [2.78, 1.15, 9.43], [0.07, 0.91, 9.15], [0.06, 6.99, 9.3], [2.87, 3.04, 9.58], [2.86, 4.9, 9.56], [0.0, 5.12, 9.53], [0.01, 1.99, 10.82], [2.85, 7.97, 10.92], [4.29, 5.06, 10.85], [1.42, 5.05, 10.84], [1.26, 6.92, 10.85], [1.56, 3.14, 10.87], [4.46, 6.94, 10.87], [4.14, 3.13, 10.93], [5.7, 5.15, 12.13], [2.85, 4.93, 12.13], [2.85, 3.02, 12.28], [5.7, 7.05, 12.28], [0.0, 0.9, 12.43], [2.85, 1.12, 12.43], [2.85, 6.05, 13.71], [5.7, 4.03, 13.71], [1.43, 1.01, 13.71], [4.28, 1.01, 13.71], [4.12, 2.91, 13.71], [4.43, 7.16, 13.71], [1.58, 2.91, 13.71], [1.27, 7.16, 13.71], [2.85, 1.12, 14.98], [5.7, 0.9, 14.98], [0.0, 7.05, 15.13], [2.85, 3.02, 15.13], [2.85, 4.93, 15.28], [5.7, 5.15, 15.28], [5.7, 2.02, 16.56], [2.85, 0.0, 16.56], [4.28, 5.04, 16.56], [1.43, 5.04, 16.56], [1.27, 6.95, 16.56], [1.58, 3.13, 16.56], [4.43, 6.95, 16.56], [4.12, 3.13, 16.56], [0.0, 5.15, 17.83], [2.85, 4.93, 17.83], [2.85, 3.02, 17.98], [0.0, 7.05, 17.98], [5.7, 0.9, 18.14], [2.85, 1.12, 18.14], [2.85, 6.05, 19.41], [0.0, 4.03, 19.41], [1.43, 1.01, 19.41], [4.28, 1.01, 19.41], [4.12, 2.91, 19.41], [4.43, 7.16, 19.41], [1.58, 2.91, 19.41], [1.27, 7.16, 19.41], [2.85, 1.12, 20.68], [0.0, 0.9, 20.68], [0.0, 7.05, 20.83], [2.85, 3.02, 20.83], [2.85, 4.93, 20.99], [0.0, 5.15, 20.99], [0.0, 2.03, 22.24], [2.85, 8.0, 22.2], [4.28, 5.05, 22.25], [1.42, 5.05, 22.25], [1.25, 6.93, 22.25], [1.57, 3.15, 22.24], [4.44, 6.93, 22.26], [4.13, 3.15, 22.25], [0.0, 5.11, 23.58], [2.85, 4.92, 23.54], [2.85, 3.06, 23.61], [5.7, 6.99, 23.77], [0.0, 0.97, 23.89], [2.86, 1.18, 23.7], [2.83, 6.08, 25.11], [5.69, 4.06, 25.23], [1.5, 0.93, 24.96], [4.22, 0.94, 24.91], [4.11, 2.92, 25.11], [4.35, 7.22, 25.0], [1.52, 2.83, 25.09], [1.34, 7.23, 24.99], [2.95, 1.08, 26.26], [2.77, 2.97, 26.4], [2.56, 4.8, 26.63], [5.25, 6.94, 38.18], [2.52, 6.94, 38.19], [1.03, 4.92, 36.73], [3.88, 4.92, 36.95], [2.48, 6.94, 35.34], [5.29, 6.94, 35.34], [3.88, 4.92, 33.88], [1.03, 4.92, 33.87], [5.32, 6.93, 32.41], [2.46, 6.93, 32.41], [1.06, 4.89, 30.93], [3.91, 4.91, 30.98], [2.44, 6.94, 29.55], [5.35, 6.97, 29.56], [3.95, 5.03, 28.14], [1.03, 4.97, 27.92], [5.25, 2.91, 38.18], [2.52, 2.91, 38.19], [1.03, 0.89, 36.73], [3.88, 0.89, 36.95], [2.48, 2.91, 35.34], [5.29, 2.91, 35.34], [3.88, 0.89, 33.88], [1.03, 0.89, 33.87], [5.31, 2.91, 32.4], [2.47, 2.91, 32.42], [1.04, 0.92, 31.01], [3.89, 0.91, 30.99], [2.43, 2.88, 29.38], [5.29, 2.88, 29.45], [3.8, 0.78, 28.1], [0.85, 0.89, 28.07]], "relaxed_positions_A": [[3.7, 4.55, 6.61], [3.01, 3.0, 6.95], [2.93, 1.2, 6.82], [2.95, 5.98, 7.81], [5.48, 4.13, 7.86], [1.57, 0.89, 8.09], [4.17, 0.88, 8.23], [4.21, 2.74, 8.28], [4.38, 7.2, 8.13], [1.48, 2.97, 7.88], [1.4, 7.17, 8.02], [2.78, 1.15, 9.43], [0.07, 0.91, 9.15], [0.06, 6.99, 9.3], [2.87, 3.04, 9.58], [2.86, 4.9, 9.56], [0.0, 5.12, 9.53], [0.01, 1.99, 10.82], [2.85, 7.97, 10.92], [4.29, 5.06, 10.85], [1.42, 5.05, 10.84], [1.26, 6.92, 10.85], [1.56, 3.14, 10.87], [4.46, 6.94, 10.87], [4.14, 3.13, 10.93], [5.7, 5.15, 12.13], [2.85, 4.93, 12.13], [2.85, 3.02, 12.28], [5.7, 7.05, 12.28], [0.0, 0.9, 12.43], [2.85, 1.12, 12.43], [2.85, 6.05, 13.71], [5.7, 4.03, 13.71], [1.43, 1.01, 13.71], [4.28, 1.01, 13.71], [4.12, 2.91, 13.71], [4.43, 7.16, 13.71], [1.58, 2.91, 13.71], [1.27, 7.16, 13.71], [2.85, 1.12, 14.98], [5.7, 0.9, 14.98], [0.0, 7.05, 15.13], [2.85, 3.02, 15.13], [2.85, 4.93, 15.28], [5.7, 5.15, 15.28], [5.7, 2.02, 16.56], [2.85, 0.0, 16.56], [4.28, 5.04, 16.56], [1.43, 5.04, 16.56], [1.27, 6.95, 16.56], [1.58, 3.13, 16.56], [4.43, 6.95, 16.56], [4.12, 3.13, 16.56], [0.0, 5.15, 17.83], [2.85, 4.93, 17.83], [2.85, 3.02, 17.98], [0.0, 7.05, 17.98], [5.7, 0.9, 18.14], [2.85, 1.12, 18.14], [2.85, 6.05, 19.41], [0.0, 4.03, 19.41], [1.43, 1.01, 19.41], [4.28, 1.01, 19.41], [4.12, 2.91, 19.41], [4.43, 7.16, 19.41], [1.58, 2.91, 19.41], [1.27, 7.16, 19.41], [2.85, 1.12, 20.68], [0.0, 0.9, 20.68], [0.0, 7.05, 20.83], [2.85, 3.02, 20.83], [2.85, 4.93, 20.99], [0.0, 5.15, 20.99], [0.01, 2.03, 22.25], [2.85, 8.0, 22.22], [4.28, 5.05, 22.26], [1.42, 5.05, 22.26], [1.26, 6.93, 22.25], [1.58, 3.15, 22.25], [4.45, 6.93, 22.25], [4.13, 3.15, 22.25], [0.01, 5.11, 23.58], [2.84, 4.93, 23.55], [2.85, 3.06, 23.64], [5.71, 7.0, 23.77], [0.02, 0.97, 23.89], [2.86, 1.18, 23.71], [2.85, 6.08, 25.14], [5.71, 4.05, 25.26], [1.52, 0.92, 24.98], [4.22, 0.94, 24.91], [4.11, 2.93, 25.11], [4.36, 7.22, 24.98], [1.54, 2.82, 25.11], [1.36, 7.23, 24.97], [2.99, 1.07, 26.26], [2.79, 2.96, 26.42], [2.6, 4.8, 26.66], [5.22, 6.92, 38.25], [2.48, 6.92, 38.25], [1.0, 4.91, 36.79], [3.85, 4.91, 37.01], [2.44, 6.92, 35.4], [5.26, 6.92, 35.41], [3.85, 4.91, 33.94], [1.0, 4.91, 33.93], [5.28, 6.92, 32.46], [2.44, 6.91, 32.45], [1.03, 4.88, 30.98], [3.88, 4.88, 31.03], [2.4, 6.93, 29.61], [5.3, 6.97, 29.66], [3.95, 5.03, 28.19], [1.07, 5.06, 27.95], [5.22, 2.89, 38.25], [2.48, 2.89, 38.25], [1.0, 0.88, 36.79], [3.85, 0.88, 37.01], [2.44, 2.89, 35.4], [5.26, 2.89, 35.41], [3.85, 0.88, 33.94], [1.0, 0.88, 33.93], [5.28, 2.9, 32.46], [2.44, 2.9, 32.46], [1.03, 0.91, 31.07], [3.86, 0.91, 31.03], [2.41, 2.88, 29.45], [5.28, 2.86, 29.53], [3.77, 0.77, 28.13], [0.86, 0.83, 28.18]], "largest_force_eV_per_A": 0.079}, "notes_on_the_results": {"warnings": ["MgAl₂O₄'s bare levels, and so the dipole, are those of its partly filled plane, and may be far from a real surface's. So may the line-up, where the crystals hardly bond."]}, "run_times": ["structure search with the learned potential PET-MAD and D3 (130 atoms): 451 s on 16 vCPUs (AMD EPYC).", "r²SCAN+rVV10 potentials and edges of a bulk crystal in our DFT code (14 atoms): 4 s on 16 vCPUs (AMD EPYC).", "HSE06 band edges of a bulk crystal in our DFT code (14 atoms): 11 s on 16 vCPUs (Intel Xeon).", "r²SCAN+rVV10 relaxation of a slab in our DFT code, 5 runs (32 to 130 atoms): 29 to 348 s each on 16 vCPUs (AMD EPYC).", "r²SCAN+rVV10 single point of a slab in our DFT code, 5 runs (32 to 130 atoms): 13 to 199 s each on 16 vCPUs (AMD EPYC)."]}